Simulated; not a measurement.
{"formula": "KS2AtO8", "space_group": "C2/m", "property": "Bader charges", "method": {"name": "r²SCAN, with Bader's analysis of the density", "program": "our DFT code", "known_error": "In our tests on over 100 crystals, our DFT code's and VASP's mean charges of an element differed by 0.01 e in the median, and by about 0.3 e at most, in perchlorates, where our DFT code's match a calculation with all the electrons."}, "notes": ["Sites are numbered by element in the order of the structure's list, and are given only where an element's atoms differ by 0.05 e or more.", "A Bader charge is not an oxidation state: in a salt it's usually smaller, and in an alloy it also counts how the atoms share the space.", "Our own script averages the atoms' charges, and gives any maximum of the density on a bond between two like atoms of a non-metal or metalloid to those atoms.", "The values leave out spin–orbit coupling.", "The remaining notes are on the crystal's structure and ground state.", "Nearly all the compounds of At from which the hull is built are copies of like elements' compounds, so a missing competing phase is likelier than usual.", "Spin–orbit coupling, left out unless a result names it, is strong in At. In our r²SCAN tests it raised four astatides' formation energies by 0.2 eV per At atom, lowered KAtF₄'s by as much, and narrowed the astatides' gaps by up to 0.9 eV.", "The gap in r²SCAN is typically 20 to 30% too narrow, by our tests."], "structure": {"cell": {"a": 10.558, "b": 5.284, "c": 8.453, "beta": 122.3}, "sites": [["K", "2a", 0, 0, 0], ["S", "4i", 0.4028, 0, 0.2159], ["At", "2c", 0, 0, 0.5], ["O", "4i", 0.2933, 0, 0.2682], ["O", "4i", 0.3502, 0, 0.0195], ["O", "8j", 0.0088, 0.2722, 0.3063]], "relaxed_in": "r²SCAN", "starting_structure": "a guess, made by putting other elements into another crystal's structure, with its cell estimated from like compounds, by learned potentials and a fit to DFT's volumes"}, "values": {"mean_charges_e": {"K": 0.91, "S": 4.02, "At": 1.86, "O": -1.35}, "charges_of_unlike_sites_e": {"O1": -1.41, "O2": -1.39, "O3": -1.3}, "mean_basin_volumes_Å3": {"K": 19.8, "S": 3.7, "At": 28.2, "O": 17.0}}, "ground_state": {"method": "r²SCAN", "program": "our DFT code", "energy_above_hull_meV_per_atom": 0, "magnetic_order": "none"}, "notes_on_the_results": {"notes": ["The basins leave out 4% of the cell, where the density is under 0.001 electrons per bohr³."]}, "run_times": {"this_property": ["Our DFT code, r²SCAN single point with Bader charges (12 atoms, 196 k-points): 35 s on 4 vCPUs (AMD EPYC)."]}}